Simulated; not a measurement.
{"material": "R3m BaTiO₃(11-20) on R-3m Cs₂O(0001)", "family": "junctions of semiconductors and insulators", "design": {"substrate": "Cs2O", "film": "BaTiO3 R3m", "fit": 1}, "method": "One abrupt interface between two stoichiometric slabs in vacuum, at 0 K, with the film strained to the substrate. Indices are on the axes of each space group's standard setting. Each crystal was relaxed beforehand in r²SCAN+rVV10 in VASP. The learned potential PET-MAD ranked its faces and endings, and with D3 chose the arrangement, and but for magnetic metals and some other magnets set the film's thinning and inner displacements and each slab's far face, which DFT holds as they are. r²SCAN+rVV10 in our DFT code (PAW, 480 eV, dipole correction) relaxed up to 6 Å on each side of the interface, and the same atoms of each slab alone, for up to three pairs of endings. The values are those of the pair with the highest work of separation less the cost of its two cuts, which is the potential's less what the bare slabs gain in DFT. Band edges are those of the unstrained bulk crystals in HSE06, plus any spin–orbit shift from r²SCAN in VASP, lined up by the atoms' potentials in each slab's middle, and followed to the interface along any field there.", "check_against_measurements": {"summary": "The valence offsets were compared with published measurements on 103 pairs, whatever face was measured, and the conduction offsets on 40, many of them derived from measured gaps. They were 0.91 and 0.93 eV off (root mean square). Half of the valence offsets were within 0.38 eV, but 19 missed by over 1 eV, and the worst by 3.9 eV. Sorted afterwards, those with a face that is said to be made neutral by a partly filled plane, or with a warning of a field, did no better than predicting no change, and those with a gap of over 6 eV were about 1.2 eV off. The work and the dipole are unchecked. About a fifth of the library was added after this comparison: most of its magnets, ordered alloys and semimetals, every crystal of over 24 atoms, and those with Pr, Nd or a noble gas.", "properties": {"valence offset": {"bar": "missed, with a mean error in a change of 0.92 eV, against a bar of 0.35 and 1.76 for predicting no change", "least_change_taken_as_resolved": "0.95 eV"}, "conduction offset": {"bar": "missed, with a mean error in a change of 0.70 eV, against a bar of 0.35 and 1.42 for predicting no change", "least_change_taken_as_resolved": "0.95 eV"}}}, "known_limit": "Our DFT code often warns that a k-mesh, which is shifted off Γ, lacks the crystal's symmetry. For 107 bulk crystals with that warning, the HSE06 gaps were within 0.1 eV of VASP's. Its effect on the slabs is untested.", "warnings": ["Nothing tests how far the two crystals would react in time, or whether this interface could be grown. Other faces, endings or oxygen contents can give very different values."], "caution": "Some of these results are doubtful; see the notes after them.", "substrate": {"formula": "Cs2O", "space_group": "R-3m", "lattice_lengths_A": [4.155, 4.155, 19.272], "face": "(0001)", "cells_in_the_ending": 1, "outer_planes_before_relaxing": "Cs, O at 1.5 Å", "on_the_relaxed_bare_face": "each element's outermost atom lies at a depth of 0.0 Å for Cs and 1.5 Å for O", "hse06_gap_eV": 2.27, "r2scan_rvv10_gap_without_spin_orbit_coupling_eV": 1.58, "spin_orbit_coupling_included": true, "bare_ionisation_energy_eV": 2.23, "bare_electron_affinity_eV": -0.04}, "film": {"formula": "BaTiO3", "space_group": "R3m", "lattice_lengths_A": [5.654, 5.654, 6.944], "face": "(11-20)", "cells_in_the_ending": 1, "outer_planes_before_relaxing": "O, BaTiO at 1.4 Å, O₂ at 2.8 Å (the cut goes through a plane of O₂, and leaves it partly filled, with O)", "on_the_relaxed_bare_face": "each element's outermost atom lies at a depth of 0.0 Å for O, 0.9 Å for Ba and 1.3 Å for Ti", "note": "The lattice lengths are the unstrained crystal's, and the bare levels the strained film's.", "hse06_gap_eV": 3.67, "r2scan_rvv10_gap_without_spin_orbit_coupling_eV": 2.6, "spin_orbit_coupling_included": true, "bare_ionisation_energy_eV": 7.01, "bare_electron_affinity_eV": 3.34}, "fit": "4 cells of BaTiO₃(11-20) on 6 of Cs₂O(0001), with [1-10-1] along [1-210], in 89.7 Å² and 194 atoms; the film is strained by +3.8% and −4.7% in the plane and +0.1% along its normal", "values": {"valence_offset_eV": -3.15, "conduction_offset_eV": -1.75, "work_of_separation_J_per_m2": 0.33, "shortest_distance_across_A": 2.98, "interface_dipole_eV": 1.63, "alignment": "staggered (type II), with the lower conduction edge in BaTiO₃ and the higher valence edge in Cs₂O"}, "standard_errors": {"valence_offset_eV": 0.2, "conduction_offset_eV": 0.2, "interface_dipole_eV": 0.2}, "definitions": {"valence_offset_eV": "The film's valence edge less the substrate's.", "conduction_offset_eV": "The film's conduction edge less the substrate's.", "work_of_separation_J_per_m2": "The energy to part the interface into two relaxed slabs, with the film still strained.", "shortest_distance_across_A": "The shortest distance between an atom of the substrate and one of the film.", "interface_dipole_eV": "How far joining raises the film's levels against the substrate's, from where a common vacuum level puts them.", "standard_errors": "Rough allowances for tied endings, a field in a slab, charge in r²SCAN's bands or a semimetal's gap on the k-mesh. They aren't statistical, and leave out the method's own error."}, "search": ["the learned potential PET-MAD, with D3's dispersion, relaxed 32 placings, and has a work of separation of 0.48 J/m² for this one", "Cs₂O ends, before relaxing and in one cell of its face, in Cs, O at 1.5 Å", "BaTiO₃ ends, before relaxing and in one cell of its face, in O, BaTiO at 1.4 Å, O₂ at 2.8 Å (the cut goes through a plane of O₂, and leaves it partly filled, with O)"], "other_endings": [], "bonding": "shortest distance across 2.98 Å (O–Cs, the film's atom first); contacts within 1.17 times their covalent radii and 0.7 Å of both atoms' shortest: O–Cs 6.7 per nm² at 2.98–3.58 Å, Ba–Cs 2.2 per nm² at 3.86–4.12 Å, Ti–Cs 2.2 per nm² at 3.97–4.52 Å", "structure": {"cell_A": [[4.155, 0.0, 0.0], [0.0, 21.588, 0.0], [0.0, 0.0, 51.2]], "symbols": "Cs O Cs Cs O Cs Cs O Cs Cs O Cs Cs O Cs Cs O Cs Cs O Cs Cs O Cs Cs O Cs Cs O Cs Cs O Cs Cs O Cs Cs O Cs Cs O Cs Cs O Cs Cs O Cs Cs O Cs Cs O Cs O Ba Ti O O O Ba Ti O O O Ba Ti O O O Ba Ti O O O Ba Ti O O O Ba Ti O O O Ba Ti O O O Ba Ti O O O Ba Ti O O O Ba Ti O O O Ba Ti O O O Ba Ti O O O Ba Ti O O O Ba Ti O O O Ba Ti O O O Ba Ti O O O Ba Ti O O O Ba Ti O O O Ba Ti O O O Ba Ti O O O Ba Ti O O O Ba Ti O O O Ba Ti O O O Ba Ti O O O Ba Ti O O O Ba Ti O O O Ba Ti O O O Ba Ti O O", "substrate_atoms": 54, "positions_from_the_learned_potential_A": [[2.08, 3.6, 6.75], [4.15, 2.41, 8.3], [2.08, 1.2, 9.77], [4.15, 2.4, 13.08], [2.08, 1.2, 14.6], [0.0, 0.0, 16.11], [2.09, 1.13, 19.41], [4.15, 0.0, 20.93], [0.03, 2.45, 22.44], [0.01, 7.2, 6.75], [2.08, 6.01, 8.3], [0.01, 4.8, 9.77], [2.08, 6.0, 13.08], [4.15, 4.8, 14.6], [2.08, 3.6, 16.11], [0.0, 4.76, 19.25], [2.08, 3.58, 20.6], [2.11, 5.98, 22.22], [2.08, 10.8, 6.75], [4.15, 9.61, 8.3], [2.08, 8.4, 9.77], [4.15, 9.59, 13.08], [2.08, 8.4, 14.6], [0.0, 7.2, 16.11], [2.1, 8.38, 19.25], [0.02, 7.22, 20.67], [0.03, 9.49, 22.35], [0.01, 14.39, 6.75], [2.08, 13.21, 8.3], [0.01, 11.99, 9.77], [2.08, 13.19, 13.08], [4.15, 11.99, 14.6], [2.08, 10.79, 16.11], [0.01, 11.93, 19.29], [2.08, 10.71, 20.71], [2.1, 13.22, 22.16], [2.08, 17.99, 6.75], [4.15, 16.81, 8.3], [2.08, 15.59, 9.77], [4.15, 16.79, 13.08], [2.08, 15.59, 14.6], [0.0, 14.39, 16.11], [2.08, 15.65, 19.2], [0.0, 14.44, 20.52], [0.01, 16.84, 22.25], [0.01, 0.0, 6.75], [2.08, 20.4, 8.3], [0.01, 19.19, 9.77], [2.08, 20.39, 13.08], [4.15, 19.19, 14.6], [2.08, 17.99, 16.11], [0.01, 19.29, 19.34], [2.08, 18.05, 20.67], [2.08, 20.37, 22.48], [2.14, 12.55, 44.45], [0.14, 11.23, 43.52], [2.31, 13.73, 43.14], [0.0, 13.98, 43.22], [2.16, 12.62, 41.74], [2.1, 15.38, 41.99], [0.17, 13.86, 40.42], [2.33, 16.5, 40.47], [4.14, 11.16, 40.48], [2.14, 15.24, 39.04], [2.14, 12.54, 39.05], [0.16, 11.13, 37.63], [2.31, 13.79, 37.63], [4.15, 13.85, 37.63], [2.14, 12.54, 36.21], [2.14, 15.24, 36.22], [0.16, 13.83, 34.8], [2.31, 16.49, 34.8], [4.15, 11.15, 34.8], [2.14, 15.24, 33.38], [2.14, 12.54, 33.39], [0.16, 11.13, 31.97], [2.31, 13.79, 31.97], [4.15, 13.85, 31.97], [2.14, 12.5, 30.56], [2.15, 15.2, 30.48], [0.16, 13.87, 29.19], [2.31, 16.51, 29.14], [4.14, 11.17, 29.09], [2.1, 15.4, 27.58], [2.15, 12.63, 27.84], [0.14, 11.27, 26.21], [2.3, 13.76, 26.45], [4.14, 14.02, 26.35], [2.11, 12.59, 25.12], [2.14, 7.16, 44.45], [0.14, 5.84, 43.52], [2.31, 8.33, 43.14], [0.0, 8.58, 43.22], [2.16, 7.22, 41.74], [2.1, 9.99, 41.99], [0.17, 8.46, 40.42], [2.33, 11.1, 40.47], [4.14, 5.77, 40.48], [2.14, 9.84, 39.04], [2.14, 7.14, 39.05], [0.16, 5.74, 37.63], [2.31, 8.4, 37.63], [4.15, 8.45, 37.63], [2.14, 7.14, 36.21], [2.14, 9.84, 36.22], [0.16, 8.43, 34.8], [2.31, 11.1, 34.8], [4.15, 5.75, 34.8], [2.14, 9.84, 33.38], [2.14, 7.14, 33.39], [0.16, 5.74, 31.97], [2.31, 8.4, 31.97], [4.15, 8.45, 31.97], [2.14, 7.11, 30.55], [2.15, 9.8, 30.48], [0.16, 8.47, 29.18], [2.31, 11.11, 29.14], [4.14, 5.78, 29.08], [2.09, 10.0, 27.57], [2.15, 7.22, 27.81], [0.14, 5.87, 26.21], [2.3, 8.37, 26.43], [4.14, 8.62, 26.33], [2.1, 7.22, 25.08], [2.14, 1.76, 44.45], [0.14, 0.44, 43.52], [2.31, 2.93, 43.14], [0.0, 3.19, 43.22], [2.16, 1.82, 41.74], [2.1, 4.59, 41.99], [0.17, 3.07, 40.42], [2.33, 5.71, 40.47], [4.14, 0.37, 40.48], [2.14, 4.45, 39.04], [2.14, 1.75, 39.05], [0.16, 0.34, 37.63], [2.31, 3.0, 37.63], [4.15, 3.06, 37.63], [2.14, 1.75, 36.21], [2.14, 4.45, 36.22], [0.16, 3.04, 34.8], [2.31, 5.7, 34.8], [4.15, 0.36, 34.8], [2.14, 4.45, 33.38], [2.14, 1.75, 33.39], [0.16, 0.34, 31.97], [2.31, 3.0, 31.97], [4.15, 3.06, 31.97], [2.14, 1.71, 30.55], [2.15, 4.41, 30.47], [0.16, 3.08, 29.16], [2.31, 5.72, 29.13], [4.14, 0.38, 29.08], [2.09, 4.6, 27.57], [2.15, 1.82, 27.79], [0.14, 0.47, 26.21], [2.3, 2.96, 26.41], [4.14, 3.22, 26.3], [2.1, 1.83, 25.05], [2.14, 17.95, 44.45], [0.14, 16.63, 43.52], [2.31, 19.12, 43.14], [0.0, 19.38, 43.22], [2.16, 18.01, 41.74], [2.1, 20.78, 41.99], [0.17, 19.26, 40.42], [2.33, 0.31, 40.47], [4.14, 16.56, 40.48], [2.14, 20.64, 39.04], [2.14, 17.94, 39.05], [0.16, 16.53, 37.63], [2.31, 19.19, 37.63], [4.15, 19.25, 37.63], [2.14, 17.94, 36.21], [2.14, 20.64, 36.22], [0.16, 19.23, 34.8], [2.31, 0.3, 34.8], [4.15, 16.55, 34.8], [2.14, 20.64, 33.38], [2.14, 17.94, 33.39], [0.16, 16.53, 31.97], [2.31, 19.19, 31.97], [4.15, 19.25, 31.97], [2.14, 17.9, 30.56], [2.15, 20.6, 30.47], [0.16, 19.27, 29.17], [2.31, 0.32, 29.13], [4.14, 16.57, 29.09], [2.1, 20.79, 27.57], [2.15, 18.02, 27.81], [0.14, 16.66, 26.22], [2.3, 19.15, 26.42], [4.14, 19.41, 26.32], [2.11, 17.99, 25.07]], "relaxed_positions_A": [[2.08, 3.6, 6.75], [4.15, 2.41, 8.3], [2.08, 1.2, 9.77], [4.15, 2.4, 13.08], [2.08, 1.2, 14.6], [0.0, 0.0, 16.11], [2.09, 1.11, 19.54], [4.16, -0.05, 21.08], [0.02, 2.41, 22.51], [0.01, 7.2, 6.75], [2.08, 6.01, 8.3], [0.01, 4.8, 9.77], [2.08, 6.0, 13.08], [4.15, 4.8, 14.6], [2.08, 3.6, 16.11], [0.01, 4.76, 19.35], [2.09, 3.56, 20.74], [2.1, 5.99, 22.3], [2.08, 10.8, 6.75], [4.15, 9.61, 8.3], [2.08, 8.4, 9.77], [4.15, 9.59, 13.08], [2.08, 8.4, 14.6], [0.0, 7.2, 16.11], [2.09, 8.4, 19.36], [0.02, 7.21, 20.8], [0.01, 9.49, 22.47], [0.01, 14.39, 6.75], [2.08, 13.21, 8.3], [0.01, 11.99, 9.77], [2.08, 13.19, 13.08], [4.15, 11.99, 14.6], [2.08, 10.79, 16.11], [0.0, 11.92, 19.4], [2.09, 10.72, 20.88], [2.08, 13.24, 22.24], [2.08, 17.99, 6.75], [4.15, 16.81, 8.3], [2.08, 15.59, 9.77], [4.15, 16.79, 13.08], [2.08, 15.59, 14.6], [0.0, 14.39, 16.11], [2.08, 15.68, 19.3], [-0.0, 14.45, 20.64], [-0.0, 16.84, 22.36], [0.01, 0.0, 6.75], [2.08, 20.4, 8.3], [0.01, 19.19, 9.77], [2.08, 20.39, 13.08], [4.15, 19.19, 14.6], [2.08, 17.99, 16.11], [0.0, 19.28, 19.44], [2.08, 18.06, 20.85], [2.08, 20.32, 22.61], [2.14, 12.57, 44.44], [0.15, 11.25, 43.5], [2.31, 13.74, 43.13], [0.01, 14.0, 43.21], [2.16, 12.63, 41.73], [2.1, 15.4, 41.97], [0.17, 13.88, 40.41], [2.33, 16.52, 40.46], [4.15, 11.18, 40.46], [2.15, 15.25, 39.03], [2.14, 12.56, 39.03], [0.16, 11.15, 37.61], [2.32, 13.81, 37.61], [4.16, 13.86, 37.62], [2.15, 12.56, 36.2], [2.14, 15.26, 36.2], [0.16, 13.85, 34.78], [2.32, 16.51, 34.78], [4.16, 11.17, 34.79], [2.15, 15.25, 33.37], [2.14, 12.56, 33.37], [0.16, 11.15, 31.95], [2.32, 13.81, 31.95], [4.16, 13.86, 31.96], [2.14, 12.5, 30.57], [2.15, 15.2, 30.48], [0.16, 13.88, 29.16], [2.32, 16.53, 29.13], [4.15, 11.18, 29.1], [2.1, 15.4, 27.58], [2.16, 12.64, 27.85], [0.13, 11.26, 26.19], [2.29, 13.75, 26.44], [4.15, 14.01, 26.34], [2.12, 12.55, 25.14], [2.14, 7.17, 44.44], [0.15, 5.85, 43.5], [2.31, 8.34, 43.13], [0.01, 8.6, 43.21], [2.16, 7.23, 41.73], [2.1, 10.0, 41.97], [0.17, 8.48, 40.41], [2.33, 11.12, 40.46], [4.15, 5.78, 40.46], [2.15, 9.86, 39.03], [2.14, 7.16, 39.03], [0.16, 5.75, 37.61], [2.32, 8.41, 37.61], [4.16, 8.47, 37.62], [2.15, 7.16, 36.2], [2.14, 9.86, 36.2], [0.16, 8.45, 34.78], [2.32, 11.11, 34.78], [4.16, 5.77, 34.79], [2.15, 9.86, 33.37], [2.14, 7.16, 33.37], [0.16, 5.75, 31.95], [2.32, 8.41, 31.95], [4.16, 8.47, 31.96], [2.14, 7.11, 30.56], [2.15, 9.8, 30.49], [0.16, 8.48, 29.16], [2.32, 11.13, 29.14], [4.15, 5.79, 29.09], [2.1, 10.01, 27.59], [2.15, 7.24, 27.82], [0.13, 5.87, 26.18], [2.29, 8.37, 26.43], [4.15, 8.62, 26.35], [2.1, 7.22, 25.1], [2.14, 1.77, 44.44], [0.15, 0.45, 43.5], [2.31, 2.95, 43.13], [0.01, 3.2, 43.21], [2.16, 1.84, 41.73], [2.1, 4.6, 41.97], [0.17, 3.08, 40.41], [2.33, 5.72, 40.46], [4.15, 0.38, 40.46], [2.15, 4.46, 39.03], [2.14, 1.76, 39.03], [0.16, 0.35, 37.61], [2.32, 3.01, 37.61], [4.16, 3.07, 37.62], [2.15, 1.76, 36.2], [2.14, 4.46, 36.2], [0.16, 3.05, 34.78], [2.32, 5.71, 34.78], [4.16, 0.37, 34.79], [2.15, 4.46, 33.37], [2.14, 1.76, 33.37], [0.16, 0.35, 31.95], [2.32, 3.01, 31.95], [4.16, 3.07, 31.96], [2.14, 1.71, 30.55], [2.15, 4.41, 30.48], [0.16, 3.08, 29.15], [2.32, 5.73, 29.12], [4.15, 0.39, 29.08], [2.1, 4.61, 27.57], [2.16, 1.84, 27.8], [0.13, 0.46, 26.18], [2.29, 2.96, 26.4], [4.15, 3.22, 26.31], [2.11, 1.8, 25.07], [2.14, 17.96, 44.44], [0.15, 16.65, 43.5], [2.31, 19.14, 43.13], [0.01, 19.39, 43.21], [2.16, 18.03, 41.73], [2.1, 20.8, 41.97], [0.17, 19.27, 40.41], [2.33, 0.32, 40.46], [4.15, 16.58, 40.46], [2.15, 20.65, 39.03], [2.14, 17.95, 39.03], [0.16, 16.54, 37.61], [2.32, 19.21, 37.61], [4.16, 19.26, 37.62], [2.15, 17.95, 36.2], [2.14, 20.65, 36.2], [0.16, 19.24, 34.78], [2.32, 0.32, 34.78], [4.16, 16.56, 34.79], [2.15, 20.65, 33.37], [2.14, 17.95, 33.37], [0.16, 16.54, 31.95], [2.32, 19.21, 31.95], [4.16, 19.26, 31.96], [2.14, 17.9, 30.56], [2.15, 20.6, 30.47], [0.16, 19.28, 29.15], [2.32, 0.33, 29.12], [4.15, 16.58, 29.09], [2.1, 20.79, 27.57], [2.16, 18.03, 27.81], [0.13, 16.65, 26.21], [2.29, 19.14, 26.4], [4.15, 19.4, 26.31], [2.12, 17.96, 25.09]], "largest_force_eV_per_A": 0.033}, "notes_on_the_results": {"warnings": ["The slab of Cs₂O carries a field, by which its levels are put 0.12 eV higher at the interface than in its middle. The values are less sure for that.", "Alone, the slab of Cs₂O has states deep in its gap, as a face that isn't fully reconstructed does. Its bare levels, the dipole and the work may therefore be far from a real surface's, and so may the line-up where the crystals hardly bond.", "The slab of BaTiO₃ carries a field, by which its levels are put 0.28 eV lower at the interface than in its middle. The values are less sure for that.", "In the slab of BaTiO₃, the elements' potentials have shifted from the bulk's by amounts that differ by 0.29 eV, and their mean places its edges.", "BaTiO₃'s bare levels, and so the dipole, are those of its partly filled plane, and may be far from a real surface's. So may the line-up, where the crystals hardly bond.", "In r²SCAN's narrower gaps the two crystals' bands overlap, so charge that passes between them may make the offsets too small."]}, "run_times": ["structure search with the learned potential PET-MAD and D3 (194 atoms): 388 s on 16 vCPUs (AMD EPYC).", "r²SCAN+rVV10 potentials and edges of a bulk crystal in our DFT code, 2 runs (3 to 5 atoms): 3 to 8 s each on 16 vCPUs (AMD EPYC, Intel Xeon).", "HSE06 band edges of a bulk crystal in our DFT code, 2 runs (3 to 5 atoms): 6 to 13 s each on 16 vCPUs (AMD EPYC, Intel Xeon).", "r²SCAN+rVV10 relaxation of a slab in our DFT code, 2 runs (140 to 194 atoms): 469 to 1,769 s each on 16 vCPUs (Intel Xeon).", "r²SCAN+rVV10 single point of a slab in our DFT code, 2 runs (140 to 194 atoms): 167 to 940 s each on 16 vCPUs (Intel Xeon).", "r²SCAN+rVV10 relaxation of a slab in our DFT code (54 atoms): 422 s on 16 vCPUs (Intel Xeon).", "r²SCAN+rVV10 single point of a slab in our DFT code (54 atoms): 141 s on 16 vCPUs (Intel Xeon)."]}